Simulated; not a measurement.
{"series": "The (113)[1-10] symmetric tilt boundary in C11b crystals", "what_changes": "the crystal", "about": "These values are gathered from the members' own records, and the series may have further members that aren't given here. A pair of members is compared in the methods that have both. The methods disagree on it if two put it in opposite orders, each by more than any stated margin, and it's otherwise too close to tell if one is within that margin. Signs are counted likewise. A percentage is null where the mean size is within the margin. Agreement between methods doesn't show that they're right.", "quantities": [{"quantity": "the boundary's energy, in J/m²", "methods_and_checks": ["DFT at 0 K in the DFT code, on the lowest form that a search with potentials found, but for any that was set aside. r²SCAN relaxed it, and PBEsol and RPBE are single points, scaled to their own bulk volumes. The boundary has the crystal's own composition. The parted faces keep the boundary's repeat, with no larger reconstruction, and may keep part of the boundary. A larger repeat or a further search may find a weaker cut. Our energies of conducting compounds' boundaries have no lab check, as we found no usable measurement."], "members": [{"member": "MoSi2", "r²SCAN": 2.186, "PBEsol": 2.167, "RPBE": 1.95}, {"member": "WSi2", "r²SCAN": 2.136, "PBEsol": 2.094, "RPBE": 1.875}], "agreement": {"margin": 0.02, "all methods": {"on_each_member's_sign": {"agree": 2, "disagree": 0}, "on_each_pair's_order": {"agree": 1, "disagree": 0}}, "PBEsol against r²SCAN": {"on_each_member's_sign": {"agree": 2, "disagree": 0}, "on_each_pair's_order": {"agree": 1, "disagree": 0}, "mean_difference": -0.0305, "mean_absolute_difference_as_percent_of_the_mean_size": 1.4, "mean_absolute_difference_in_changes_between_members_as_percent_of_their_mean_size": 46.0}, "RPBE against r²SCAN": {"on_each_member's_sign": {"agree": 2, "disagree": 0}, "on_each_pair's_order": {"agree": 1, "disagree": 0}, "mean_difference": -0.249, "mean_absolute_difference_as_percent_of_the_mean_size": 11.5, "mean_absolute_difference_in_changes_between_members_as_percent_of_their_mean_size": 50.0}}}, {"quantity": "the work of separation, in J/m²", "methods_and_checks": ["DFT at 0 K in the DFT code, on the lowest form that a search with potentials found, but for any that was set aside. r²SCAN relaxed it, and PBEsol and RPBE are single points, scaled to their own bulk volumes. The boundary has the crystal's own composition. The parted faces keep the boundary's repeat, with no larger reconstruction, and may keep part of the boundary. A larger repeat or a further search may find a weaker cut. Our energies of conducting compounds' boundaries have no lab check, as we found no usable measurement."], "members": [{"member": "MoSi2", "r²SCAN": 3.18, "PBEsol": 3.6, "RPBE": 2.72}, {"member": "WSi2", "r²SCAN": 3.35, "PBEsol": 3.73, "RPBE": 2.84}], "agreement": {"margin": 0.04, "all methods": {"on_each_member's_sign": {"agree": 2, "disagree": 0}, "on_each_pair's_order": {"agree": 1, "disagree": 0}}, "PBEsol against r²SCAN": {"on_each_member's_sign": {"agree": 2, "disagree": 0}, "on_each_pair's_order": {"agree": 1, "disagree": 0}, "mean_difference": 0.4, "mean_absolute_difference_as_percent_of_the_mean_size": 12.3, "mean_absolute_difference_in_changes_between_members_as_percent_of_their_mean_size": 23.5}, "RPBE against r²SCAN": {"on_each_member's_sign": {"agree": 2, "disagree": 0}, "on_each_pair's_order": {"agree": 1, "disagree": 0}, "mean_difference": -0.485, "mean_absolute_difference_as_percent_of_the_mean_size": 14.9, "mean_absolute_difference_in_changes_between_members_as_percent_of_their_mean_size": 29.4}}}, {"quantity": "the excess volume, in Å³/Å²", "methods_and_checks": ["DFT at 0 K in the DFT code, on the lowest form that a search with potentials found, but for any that was set aside. r²SCAN relaxed it, and PBEsol and RPBE are single points, scaled to their own bulk volumes. The boundary has the crystal's own composition. The parted faces keep the boundary's repeat, with no larger reconstruction, and may keep part of the boundary. A larger repeat or a further search may find a weaker cut. Our energies of conducting compounds' boundaries have no lab check, as we found no usable measurement."], "members": [{"member": "MoSi2", "r²SCAN": 0.45}, {"member": "WSi2", "r²SCAN": 0.48}]}]}